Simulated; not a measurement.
{"film": "amorphous In–Ga oxide (In:Ga = 1:2)", "defect": "two H in an oxygen vacancy", "series": "Pairs of H in oxygen vacancies in amorphous In–Ga oxide (In:Ga = 1:2), from site to site", "method": "Plane-wave PAW DFT in our DFT code, at the one k-point (¼, ¼, ¼) and at the film's own fixed lattice. r²SCAN found the structures, with the middle of a smooth cutoff at 330 eV in the searches and then at 540 eV. HSE06, DD-PBE0 and HISS are single points at those structures, at 510 eV. DD-PBE0 has 1/ε∞ = 0.284 of exact exchange, by the film's calculated ε∞, and HISS is a double range-separated hybrid. An even number of electrons was relaxed without spin, and then tested for a lower magnetic state in r²SCAN, but in the hybrids only at saddles with a narrow gap. \"HSE06, relaxed\" is no single point, but has each structure converged again in HSE06. At each charge DFT relaxed starting structures about the site, and for a full shell that stayed there a learned potential proposed more. The lowest form at the site was taken, which needn't be the lowest in the cell. Where hops were searched, it then settled, step by step, into any lower minimum that it reaches with its electrons kept, either over less than 0.2 eV or, if that minimum is no hop away, by a way no higher than its lowest hop. Values are for the settled form unless they say otherwise. At charge 0 only forms with both H on metals were searched, and others may lie lower. At +2, which was searched less widely, the pair is H₂, or one H on metal with a hydroxyl near it. A hop moves an O or H by over 1.5 Å to another site, or changes what an H is bonded to. It keeps any trapped electrons at every minimum and saddle on its way, and in r²SCAN has a barrier back of at least 0.15 eV. Its barrier is r²SCAN's highest saddle over the start, with no zero-point energy or correction for images. Where it has several, those within 0.1 eV of that one were tested too, and some lower ones, as where its prefactor is large. Its rate adds the waiting time over any of them that lengthens the wait by a quarter or more in some method. An untested one may still be the slowest. A rate is along that one way, and counts no time in any minimum but the start. A hop's end may fall further. A single hop may be undone, so these aren't the activation energies of diffusion. Climbing-image nudged elastic bands (NEBs) ran towards the likeliest neighbouring minima. A saddle was sought at each hump, and any that converged was relaxed down both sides, until saddles, or NEBs with no hump, joined the two ends, or a few rounds had run. The lowest hops found are given, with each sort of end in turn. Rates are from harmonic transition-state theory with quantum modes and no thermal expansion, times Skodje and Truhlar's tunnelling factor for a parabolic barrier. A prefactor is one saddle's rate divided by exp(−barrier/kT), so it includes the zero-point energy, which the barrier leaves out. Every method's rate has r²SCAN's prefactor, in which any other mode within 15 cm⁻¹ of zero counts as 15. The modes are the whole cell's, at the lower cutoff. Structures and charges are r²SCAN's. In, Ga and Zn count as bonded to O within 2.65, 2.35 and 2.5 Å, and to H within 2.45, 2.2 and 2.25. A bond to O is broken or made if it passes that by 0.15 Å on both sides. Coordinates are in Å from the O, the vacant site, the H or the middle of two H.", "film's_making": "The film is modelled by 8 cubic, periodic and stoichiometric cells of 180 atoms, with no surface and no hydrogen of their own. A learned potential cooled each from a melt, at 10 K/ps from 1,900 to 700 K, at no pressure. r²SCAN relaxed the cells to zero pressure, though a cube keeps a shear stress of about 1 GPa, and aged them: it put a vacancy (neutral, and +2) or a proton at each O, or a hydride beside each metal atom, relaxed, undid that and relaxed again, and kept any form that was over 0.04 eV lower with no O–O or metal–metal bond. A wider search can still find lower ones. A sputtered or ALD film isn't made so, and its structure may differ.", "known_errors": "At 34 sites r²SCAN's search was repeated with twice the effort and another seed. Of their 50 lowest barriers, 37 stayed within 0.05 eV. The rest moved by a median of 24%, and three several-fold, mostly as the defect began in another form. At the full cutoff and with opposite finite differences, 12 hops' r²SCAN prefactors moved by 0.08 of a decade (root mean square; 20%), but the harmonic approximation itself wasn't tested. Converged again in cells eight times as large, in r²SCAN at the lower cutoff, 61 barriers moved by 0.10 eV (root mean square; 12% of their mean), and most where the defect rearranges the film widely. Nine more had saddles whose filled level lay over r²SCAN's conduction edge or within 0.3 eV of it, and at least four of those ionised. Even with their electrons kept at the defect, the nine fell by 25% on average (17% in HSE06 at those structures), and two by over 75%. At the same structures, 31 r²SCAN barriers differed in VASP by 0.05 eV (root mean square; 6%). Against the RPA at the same structures, 36 barriers of defects with H were on average 12% lower in r²SCAN, and 7 to 8% in HSE06 and DD-PBE0, while HISS's scattered by 12%. For 24 of bare vacancies, the root mean square difference was 5% in HSE06 and DD-PBE0, 10% in r²SCAN and 14% in HISS.", "lab_check": "We found no measured barrier or rate that is known to be this defect's, so these values are unchecked. Models of films' anneals and transistors' drift that were built on like calculations have missed their tests against measurements.", "cell": {"atoms": "In24 Ga48 O108", "side_Å": 13.18, "film's_density_g/cm³": 5.82}, "site": "cell 8, site 95 (In2Ga), an O that was chosen at random, apart from its cell's others", "charges": [{"charge": "0", "start": {"vacant_O_site_in_the_perfect_film": {"its_metals_(and_how_many_O_each_has)": "Ga at 1.82 Å (5 O), In at 2.10 Å (5 O), In at 2.21 Å (5 O)", "Bader_charge_e": -1.3, "electron's_potential_energy_over_the_mean_at_O_eV": 0.07}, "hydrogen_is": "two H on metals", "hydrogen": [{"nearest_O_Å": 2.72, "its_metals": "Ga at 1.53 Å (4 O)", "other_H_Å": 2.558, "Bader_charge_e": -0.36}, {"nearest_O_Å": 2.539, "its_metals": "Ga at 1.58 Å (4 O)", "other_H_Å": 2.558, "Bader_charge_e": -0.43}]}, "search": "61 relaxations at neighbouring places, 17 NEBs and 27 saddles", "ionising": "It can give electrons to the conduction band, as it becomes one H on metal and a hydroxyl. In r²SCAN the lowest such way found has its top 1.28 eV over the start. That is only an upper bound, and has no rate, since the band lies well over its true edge at this k-point.", "hops": [{"hop": "H moves among the metals", "saddles_on_the_way": 1, "H_moves_Å": [1.22, 2.1], "film's_change": {"furthest_move": "In by 1.22 Å", "move_over_0.5_Å": "2 In, 4 O and 2 Ga", "bonds_broken": "2 In–O and 1 Ga–O", "bonds_made": "4 In–O"}, "saddle": {"its_unstable_mode_moves_most": "H", "hydrogen": [{"nearest_O_Å": 2.572, "its_metals": "Ga at 1.51 Å (4 O)", "other_H_Å": 2.081, "Bader_charge_e": -0.34}, {"nearest_O_Å": 2.391, "its_metals": "In at 1.83 Å (4 O), Ga at 2.12 Å (4 O)", "other_H_Å": 2.081, "Bader_charge_e": -0.44}], "imaginary_wavenumber_cm⁻¹": 132}, "end": {"hydrogen_is": "two H on metals", "hydrogen": [{"nearest_O_Å": 2.235, "its_metals": "Ga at 1.54 Å (4 O)", "other_H_Å": 2.294, "Bader_charge_e": -0.37}, {"nearest_O_Å": 2.671, "its_metals": "In at 1.84 Å (4 O), Ga at 1.84 Å (4 O)", "other_H_Å": 2.294, "Bader_charge_e": -0.46}]}, "end_over_the_start_eV": {"r²SCAN": 0.33, "HSE06": 0.4, "DD-PBE0": 0.42, "HISS": 0.46, "HSE06, relaxed": 0.39}, "barrier_eV": {"r²SCAN": 0.58, "HSE06": 0.65, "DD-PBE0": 0.68, "HISS": 0.76, "HSE06, relaxed": 0.65}, "barrier's_range_across_methods": {"eV": 0.18, "percent_of_their_mean": 27}, "zero-point_change_eV": -0.04, "rates": {"100 °C": {"prefactor_THz": 80.0, "log10_of_the_rate_per_second": {"r²SCAN": 6.0, "HSE06": 5.1, "DD-PBE0": 4.7, "HISS": 3.6, "HSE06, relaxed": 5.1}, "range_in_decades": 2.4, "H's_rate_over_D's": 1.2}, "250 °C": {"prefactor_THz": 69.0, "log10_of_the_rate_per_second": {"r²SCAN": 8.2, "HSE06": 7.5, "DD-PBE0": 7.3, "HISS": 6.5, "HSE06, relaxed": 7.6}, "range_in_decades": 1.7, "H's_rate_over_D's": 1.2}, "400 °C": {"prefactor_THz": 64.0, "log10_of_the_rate_per_second": {"r²SCAN": 9.4, "HSE06": 8.9, "DD-PBE0": 8.7, "HISS": 8.1, "HSE06, relaxed": 8.9}, "range_in_decades": 1.3, "H's_rate_over_D's": 1.1}}}, {"hop": "from two H on metals to H₂", "saddles_on_the_way": 1, "H_moves_Å": [1.15, 0.88], "film's_change": {"furthest_move": "O by 0.69 Å", "move_over_0.5_Å": "1 O"}, "saddle": {"its_unstable_mode_moves_most": "H", "hydrogen": [{"nearest_O_Å": 2.786, "its_metals": "Ga at 1.89 Å (3 O)", "other_H_Å": 0.922, "Bader_charge_e": 0.01}, {"nearest_O_Å": 2.457, "its_metals": "Ga at 1.80 Å (4 O)", "other_H_Å": 0.922, "Bader_charge_e": -0.26}], "atoms_within_3.5_Å_of_the_moving_H_xyz": "H 0.00 0.00 0.00; H 0.36 0.10 0.84; Ga -0.46 0.26 -1.81; Ga 1.74 1.24 0.99; O 2.11 1.67 -0.74; O -0.61 2.56 -1.23; O 2.75 -0.46 0.96; O -1.30 -0.81 2.59; O 0.49 2.47 1.70; In 2.11 -2.21 -0.07; O -2.36 1.35 1.47; O 2.22 -1.40 -1.95; O 0.89 0.89 -3.02; In -2.84 -1.25 1.17; O 0.87 -2.85 1.45; O -1.91 -2.78 -0.04; In -1.32 3.01 0.76; O -3.41 -0.03 -0.39; O -0.68 -1.60 -2.98", "imaginary_wavenumber_cm⁻¹": 352}, "end": {"hydrogen_is": "H₂", "hydrogen": [{"nearest_O_Å": 2.63, "other_H_Å": 0.761, "Bader_charge_e": -0.03}, {"nearest_O_Å": 2.2, "other_H_Å": 0.761, "Bader_charge_e": -0.04}], "trapped_electrons": {"of_the_highest_filled_level": "Ga with 3 O has 34% (and gains 0.96 e)"}}, "end_over_the_start_eV": {"r²SCAN": 0.83, "HSE06": 0.91, "DD-PBE0": 0.97, "HISS": 1.11, "HSE06, relaxed": 0.89}, "barrier_eV": {"r²SCAN": 0.99, "HSE06": 1.11, "DD-PBE0": 1.17, "HISS": 1.32, "HSE06, relaxed": 1.1}, "barrier's_range_across_methods": {"eV": 0.33, "percent_of_their_mean": 29}, "zero-point_change_eV": -0.06, "rates": {"100 °C": {"prefactor_THz": 25.0, "log10_of_the_rate_per_second": {"HSE06": -1.6, "DD-PBE0": -2.5, "HISS": -4.4, "HSE06, relaxed": -1.5}, "range_in_decades": 2.9, "H's_rate_over_D's": 1.6}, "250 °C": {"prefactor_THz": 17.0, "log10_of_the_rate_per_second": {"HSE06": 2.6, "DD-PBE0": 1.9, "HISS": 0.5, "HSE06, relaxed": 2.6}, "range_in_decades": 2.1, "H's_rate_over_D's": 1.5}, "400 °C": {"prefactor_THz": 14.0, "log10_of_the_rate_per_second": {"HSE06": 4.8, "DD-PBE0": 4.3, "HISS": 3.3, "HSE06, relaxed": 4.9}, "range_in_decades": 1.6, "H's_rate_over_D's": 1.4}}, "notes": ["At the saddle, in r²SCAN, the highest filled level lies over the conduction edge or within 0.3 eV of it, so in a larger cell the band may take its electrons.", "At the end, in r²SCAN, the highest filled level lies over the conduction edge or within 0.3 eV of it, so in a larger cell the band may take its electrons."]}, {"hop": "from two H on metals to one H on metal and a hydroxyl", "saddles_on_the_way": 1, "H_moves_Å": [2.7, 0.05], "film's_change": {"furthest_move": "Ga by 0.89 Å", "move_over_0.5_Å": "1 Ga", "bonds_broken": "1 Ga–O"}, "saddle": {"its_unstable_mode_moves_most": "H", "hydrogen": [{"nearest_O_Å": 1.559, "its_metals": "Ga at 1.62 Å (3 O)", "other_H_Å": 3.411, "Bader_charge_e": 0.03}, {"nearest_O_Å": 2.432, "its_metals": "Ga at 1.57 Å (4 O)", "other_H_Å": 3.411, "Bader_charge_e": -0.42}], "imaginary_wavenumber_cm⁻¹": 1077}, "end": {"hydrogen_is": "one H on metal and a hydroxyl", "hydrogen": [{"nearest_O_Å": 0.97, "next_O_Å": 2.02, "between_those_O_Å": 2.96, "nearest_O's_metals": "In at 2.15 Å (5 O), In at 2.35 Å (6 O)", "other_H_Å": 4.764, "Bader_charge_e": 0.57}, {"nearest_O_Å": 2.535, "its_metals": "Ga at 1.58 Å (4 O)", "other_H_Å": 4.764, "Bader_charge_e": -0.43}], "trapped_electrons": {"of_the_highest_filled_level": "Ga with 2 O has 45% (and gains 1.15 e)"}}, "end_over_the_start_eV": {"r²SCAN": 0.89, "HSE06": 0.82, "DD-PBE0": 0.85, "HISS": 0.94, "HSE06, relaxed": 0.82}, "barrier's_range_across_methods": {"eV": 0.4, "percent_of_their_mean": 16}, "zero-point_change_eV": -0.08, "rates": {"100 °C": {"prefactor_THz": 230.0, "log10_of_the_rate_per_second": {"r²SCAN": -17.2, "HSE06": -18.8, "DD-PBE0": -19.7, "HISS": -22.6, "HSE06, relaxed": -18.8}, "range_in_decades": 5.4, "H's_rate_over_D's": 2.7}, "250 °C": {"prefactor_THz": 96.0, "log10_of_the_rate_per_second": {"r²SCAN": -8.5, "HSE06": -9.6, "DD-PBE0": -10.3, "HISS": -12.4, "HSE06, relaxed": -9.7}, "range_in_decades": 3.8, "H's_rate_over_D's": 1.9}, "400 °C": {"prefactor_THz": 68.0, "log10_of_the_rate_per_second": {"r²SCAN": -3.7, "HSE06": -4.5, "DD-PBE0": -5.0, "HISS": -6.7, "HSE06, relaxed": -4.5}, "range_in_decades": 3.0, "H's_rate_over_D's": 1.7}}}]}], "note_on_the_runs": "A run of rough relaxations has up to four, with the time of all and the steps of the longest.", "run_times": ["rough r²SCAN relaxations of a search, in our DFT code, 16 runs (181 atoms): 267 to 724 s each on 8 vCPUs (AMD EPYC, Intel Xeon).", "rough r²SCAN bands, with their saddles and descents, in our DFT code, 17 runs (181 atoms): 142 to 3,137 s each on 8 vCPUs (AMD EPYC, Intel Xeon).", "r²SCAN saddle search and single point, in our DFT code, 4 runs (181 atoms): 253 to 1,424 s each on 8 vCPUs (AMD EPYC, Intel Xeon).", "single points in HSE06, DD-PBE0, HISS, with the search for lower states, in our DFT code, 6 runs (181 atoms): 42 to 127 s each on one H100.", "HSE06 saddle search and single point, in our DFT code, 3 runs (181 atoms): 31 to 33 s each on one H100.", "r²SCAN relaxation and single point, in our DFT code, 3 runs (181 atoms): 261 to 336 s each on 8 vCPUs (AMD EPYC).", "HSE06 relaxation and single point, in our DFT code, 3 runs (181 atoms): 25 to 29 s each on one H100.", "the whole cell's rough r²SCAN force constants, by finite differences, in our DFT code, 4 runs (181 atoms): 218 to 233 s each on one H100."]}